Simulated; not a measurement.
{"material": "a (111) superlattice of perovskite SrTiO₃ and CaZrO₃, with 2 and 2 planes of cations in turn, stress-free", "wanted": "its energy against competing phases", "series": ["a (111) superlattice of perovskite SrTiO₃ and another oxide, with 2 and 2 planes of cations in turn, stress-free: that oxide changes", "a (111) superlattice of perovskite SrTiO₃ and CaZrO₃, stress-free: the number of planes of each changes"], "method": "Plane-wave PAW DFT in VASP 6.6.1 (a patched build, r10), at 0 K and without spin, in a neutral periodic cell, Sr₄Ca₄Ti₄Zr₄O₂₄. It has a cutoff of 600 eV, mostly the GW potentials, a correction for Pulay stress, and 8 k-points, moved a quarter of a step off Γ. The learned potential PET-MAD searched for distortions from 34 shaken starts, and PBEsol relaxed its lowest 2 minima and went on from the lowest. Each functional relaxed the atoms and the lattice itself, and went on downhill wherever a vibration at Γ was unstable, alone or with a strain, whose stiffness was taken from the learned potential. So only distortions with this cell's period were tried. Each other phase has its own search and relaxations, in a cell and on a k-mesh of its own. HSE06's energies are for the r²SCAN+rVV10 structures, as PBEsol's on a fine k-mesh plus the hybrid's change from it on a coarse one.", "definitions": "A formula unit is that of the undoped host, SrTiO₃, with its share of any added or missing atoms. Energies have no zero-point or thermal part, and no surfaces. A cell's framework is the bonds of the cations on Ti's sites, up to 1.3 times each one's mean length. The cell counts as its phase while it keeps most of the ideal framework's bonds, gains few others, and keeps roughly its shape, so it may be tilted, distorted, or rebuilt around a dopant. Coordinations are Hoppe's effective ones. Other compounds of these elements, which weren't tried, may lie lower.", "known_errors": ["These energies have no check against measurements for such oxides.", "No superlattice has a check against measurements.", "In four cases, finer k-meshes moved these energies by up to 1.5 meV per formula unit (6% of that difference), and HSE06's by up to 4 meV (1% of that one).", "The learned potential slightly favours polar forms. Of the first 135 cells that were searched again from another seed, two ended lower, by 1 and 4 meV per formula unit. "], "a_formula_unit_could_split_into": {"perovskite SrTiO₃": 0.5, "perovskite CaZrO₃": 0.5}, "its energy over the compounds into which it could split, in meV per formula unit": {"r²SCAN+rVV10": 133.0, "PBEsol": 106.0, "LDA": 125.2, "HSE06": 108.7, "methods_agree_on_the_sign": "yes"}, "each_phase_in_r²SCAN+rVV10": {"perovskite": {"space_group": "R3", "a_b_c_A": [3.976, 3.976, 3.976], "volume_per_formula_unit_A3": 62.82, "mean_bond_A_and_coordination": {"Sr": [2.708, 9.7], "Ca": [2.396, 5.9], "Ti": [1.951, 5.5], "Zr": [2.081, 5.9]}, "framework's_bonds": {"ideal": 48, "lost": 0, "new": 0}, "largest_shift_from_an_ideal_site_A": 0.55, "HSE06_gap_eV": 4.66}, "perovskite SrTiO₃": {"space_group": "Cc", "a_b_c_A": [3.899, 3.899, 3.894], "volume_per_formula_unit_A3": 59.2, "mean_bond_A_and_coordination": {"Sr": [2.743, 11.7], "Ti": [1.949, 5.9]}, "framework's_bonds": {"ideal": 24, "lost": 0, "new": 0}, "largest_shift_from_an_ideal_site_A": 0.13, "HSE06_gap_eV": 3.49}, "perovskite CaZrO₃": {"space_group": "Pnma", "a_b_c_A": [4.003, 4.003, 3.995], "volume_per_formula_unit_A3": 63.97, "mean_bond_A_and_coordination": {"Ca": [2.438, 6.3], "Zr": [2.098, 6.0]}, "framework's_bonds": {"ideal": 24, "lost": 0, "new": 0}, "largest_shift_from_an_ideal_site_A": 0.65, "HSE06_gap_eV": 5.68}}, "run_times": ["a search with the learned potential PET-MAD, 3 runs (20 to 40 atoms): 64 to 171 s each on 16 vCPUs (AMD EPYC).", "PBEsol relaxation in VASP, 3 runs (40 atoms): 264 to 475 s each on 32 vCPUs (AMD EPYC).", "PBEsol forces on displaced atoms in VASP, 7 runs (40 atoms): 1,524 to 2,539 s each on 32 vCPUs (AMD EPYC, Intel Xeon).", "r²SCAN+rVV10 relaxation in VASP (40 atoms): 1,165 s on 32 vCPUs (AMD EPYC).", "PBEsol permittivity and Born charges by perturbation theory in VASP, 2 runs (40 atoms): 1,620 to 2,401 s each on 32 vCPUs (AMD EPYC).", "r²SCAN+rVV10 forces on displaced atoms in VASP, 7 runs (40 atoms): 1,020 to 1,347 s each on 32 vCPUs (AMD EPYC, Intel Xeon).", "r²SCAN+rVV10 relaxation under constant forces in VASP, 2 runs (40 atoms): 936 to 1,243 s each on 32 vCPUs (AMD EPYC).", "r²SCAN+rVV10 levels on a fine mesh in VASP (40 atoms): 918 s on 32 vCPUs (AMD EPYC).", "PBEsol relaxation under constant forces in VASP, 2 runs (40 atoms): 394 to 403 s each on 32 vCPUs (AMD EPYC).", "PBEsol levels on a fine mesh in VASP, 2 runs (40 atoms): 604 to 639 s each on 32 vCPUs (AMD EPYC, Intel Xeon).", "LDA relaxation in VASP (40 atoms): 496 s on 32 vCPUs (AMD EPYC).", "LDA forces on displaced atoms in VASP, 4 runs (40 atoms): 179 to 2,048 s each on 32 vCPUs (AMD EPYC, Intel Xeon).", "LDA permittivity and Born charges by perturbation theory in VASP (40 atoms): 2,102 s on 32 vCPUs (AMD EPYC).", "LDA relaxation under constant forces in VASP, 2 runs (40 atoms): 373 to 378 s each on 32 vCPUs (AMD EPYC).", "LDA levels on a fine mesh in VASP (40 atoms): 642 s on 32 vCPUs (AMD EPYC).", "HSE06 single point in VASP, 3 runs (20 to 40 atoms): 371 to 1,083 s each on 32 vCPUs (AMD EPYC).", "dielectric-dependent hybrid single point in VASP (40 atoms): 1,201 s on 32 vCPUs (AMD EPYC).", "PBEsol relaxation in VASP, 4 runs (20 atoms): 86 to 316 s each on 16 vCPUs (AMD EPYC, Intel Xeon).", "PBEsol forces on displaced atoms in VASP, 4 runs (20 atoms): 560 to 1,289 s each on 16 vCPUs (AMD EPYC).", "r²SCAN+rVV10 relaxation in VASP, 3 runs (20 atoms): 293 to 1,237 s each on 16 vCPUs (AMD EPYC).", "PBEsol permittivity and Born charges by perturbation theory in VASP, 2 runs (20 atoms): 764 to 1,308 s each on 16 vCPUs (AMD EPYC).", "r²SCAN+rVV10 forces on displaced atoms in VASP, 5 runs (20 atoms): 593 to 871 s each on 16 vCPUs (AMD EPYC).", "LDA relaxation in VASP, 2 runs (20 atoms): 154 to 856 s each on 16 vCPUs (AMD EPYC).", "LDA forces on displaced atoms in VASP, 3 runs (20 atoms): 135 to 442 s each on 16 vCPUs (AMD EPYC).", "PBEsol levels on a fine mesh in VASP, 2 runs (20 atoms): 126 to 176 s each on 16 vCPUs (AMD EPYC)."]}